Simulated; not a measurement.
{"formula": "Y(CO3)F", "space_group": "P-62m", "property": "lattice thermal conductivity", "of": {"temperature_K": 300}, "method": {"name": "harmonic phonons by finite displacements in r²SCAN", "program": "Our DFT code for the forces and phonopy 4.13 for the interpolation, with our own scripts for the force constants and sums", "known_error": "In our tests of r²SCAN, 11 of 136 crystals with a measured structure had an imaginary mode, and in 7 crystals whose lowest mode was at 20i to 73i cm⁻¹, VASP's lay within 9 cm⁻¹ of it."}, "notes": ["The remaining notes are on the crystal's structure and ground state.", "The gap in r²SCAN is typically 20 to 30% too narrow, by our tests."], "caution": "Some of these results are doubtful; see the notes after them.", "structure": {"cell": {"a": 6.873, "c": 4.757}, "sites": [["Y", "3f", 0.3229, 0, 0], ["C", "3g", 0.6036, 0, 0.5], ["O", "3g", 0.4162, 0, 0.5], ["O", "6i", 0.6916, 0, 0.2641], ["F", "1a", 0, 0, 0], ["F", "2c", "1/3", "2/3", 0]], "relaxed_in": "r²SCAN", "starting_structure": "a guess, made by putting other elements into another crystal's structure, and relaxing or resizing it with learned potentials"}, "values": {"conductivity_W_per_m_K": null}, "ground_state": {"method": "r²SCAN", "program": "our DFT code", "energy_above_hull_meV_per_atom": 44, "magnetic_order": "none"}, "notes_on_the_results": {"notes": ["No conductivity was calculated, since the Boltzmann equation needs every phonon to be real.", "There are imaginary modes at 6 of the 6 wavevectors that were calculated. The lowest calculated mode is 109i cm⁻¹ at M. It has 66% of its kinetic energy on O, 17% on Y and 16% on F. O moves furthest. So the crystal would distort at 0 K, unless zero-point motion prevents it. Heat can make such a structure stable, which harmonic phonons can't show.", "The remaining notes are on the crystal's structure and ground state.", "The crystal lies 44 meV per atom above another structure of this formula, one from our own calculations in space group P-62c."]}, "run_times": {"this_property": ["Our DFT code, r²SCAN single point (18 atoms, 96 k-points): 15 s on 4 vCPUs (AMD EPYC).", "Our DFT code, r²SCAN single point, 76 runs: from 6 s (18 atoms, 96 k-points) to 36 s (72 atoms, 24 k-points) on 16 vCPUs (AMD EPYC), summing to 24 min.", "Our DFT code, r²SCAN DFPT permittivity and Born charges with their ground state (18 atoms, 80 k-points, further k-points of its own for the field's response): 10 s on 16 vCPUs (AMD EPYC).", "phonopy, phonon spectrum and thermal properties from given force constants (18 atoms): 5 s on 4 vCPUs (AMD EPYC).", "phonopy, phonon density of states from given force constants (18 atoms): 3 s on 4 vCPUs (AMD EPYC).", "Together these used 6.5 vCPU-hours."]}}